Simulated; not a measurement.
{"title": "Ordered monolayers of R–SH (R = octadecyl) on bare TiC(100)", "method": "Plane-wave PAW DFT in VASP 6.6.1, at 0 K with no vibrations. rev-vdW-DF2 relaxed the structures, and r²SCAN+rVV10, optB88-vdW and BEEF-vdW are single points on those. The three vdW-DFs use VASP's recommended PAW datasets at 500 eV, and r²SCAN+rVV10 harder ones at 600 eV. The single points have real-space projectors, a dipole correction and on a metal a finer mesh of k-points than the relaxations. Smearing is Gaussian, of 0.15 eV on a metal and otherwise 0.03, and energies are extrapolated to none. At each density, rigid molecules with extended chains were packed from random starts, the learned potential PET-MAD-S with D3 relaxed and varied the best of those, and DFT relaxed the lowest few. The free molecule is the lowest of up to four conformers, with its chain extended.", "known_errors": "This kind of calculation missed our marks against measured monolayers, each of which was compared at its measured density, or else at the one with the lowest energy per molecule. For 33 layers the change of work function was off by 0.5 to 0.6 eV (69 to 87%, by the functional), mostly too negative, which is about as poor as guessing one value. Only 8 of those were measured from a clean face, and there rev-vdW-DF2 was off by 0.4 eV (56%). The tilts of 22 were off by 23° (109%), mostly too large. The thicknesses of 13 were off by 18%, and the densities of 18 by 19%, both mostly too small. The energies are unchecked. A second, harder search of 55 random layers found a packing over 0.1 eV lower for 3 of them, by up to 0.3 eV (16%). It moved their changes of work function, which depend strongly on the packing, by about 0.14 eV (12%) on average, and by up to 1.6 eV. Finer k-points moved 16 layers' energies by at most 0.02 eV (0.3% on average). The layer is a perfect crystal with at most three molecules in its cell, on a flat face. So small a cell can space the heads unevenly, which overstates a layer's crowding. A real layer has disordered chains, domains and pinholes, and may rebuild the face, as thiolates do on Cu, Ag and Au by binding adatoms. The search started from the stated form of the head, with acidic protons free to move, so another form may be lower. No barrier to forming the layer, or to its falling apart, was calculated. The energies leave out the entropy that a gas loses on binding, and any solvent, so they don't by themselves say which density forms. ", "face": {"name": "bare TiC(100)", "made": "The slab was cut from the bulk crystal, with 4 atomic layers. The lowest 2 are held at the bulk's places. It keeps the lattice constants of r²SCAN+rVV10, and was relaxed again in each layer's own cell.", "known_error": "This slab is thin: with four more planes, two layers' changes of work function moved by 0.10 and 0.06 eV (5 and 19%), and the energy moved by at most 0.05 eV (4%)."}, "molecule": {"formula": "C₁₈H₃₈S", "smiles": "SCCCCCCCCCCCCCCCCCC", "R": "octadecyl"}, "equation": "R–SH → RS* + ½ H₂", "notation": "* marks what is on the face, and a negative energy is downhill from the clean face and the gas. A tilt is from the face's normal, and the thickness runs from the clean face's highest atom to each molecule's highest, both other than H, and is averaged over the cell's molecules. The change of work function is that of the vacuum level over the face, against that under the slab.", "layers": [{"molecules_per_nm²": 5.36, "area_per_molecule_Å²": 18.7, "molecules_in_the_cell": 1, "k_points": "10×10", "energy_of_the_equation_per_molecule_eV": {"rev-vdW-DF2": -2.09, "r²SCAN+rVV10": -2.08, "optB88-vdW": -2.67, "BEEF-vdW": -1.31}, "energy_per_area_in_rev-vdW-DF2_eV_per_nm²": -11.2, "change_of_work_function_eV": {"rev-vdW-DF2": -2.12, "r²SCAN+rVV10": -2.22, "optB88-vdW": -2.1, "BEEF-vdW": -2.01}, "work_function_of_the_clean_slab_eV": {"rev-vdW-DF2": 4.68, "r²SCAN+rVV10": 4.54, "optB88-vdW": 4.69, "BEEF-vdW": 4.64}, "tilt_of_each_tail_degrees": [24], "thickness_Å": 22.9, "gauche_bonds_within_the_cell's_tails": 0, "each_molecule's_bonds_to_the_face_Å": ["S–C 1.83, S–Ti 2.54, S–Ti 2.55"], "packings_relaxed_with_the_potential": 50, "DFT's_other_packings_above_it_eV_per_molecule": [0.0, 0.12]}, {"molecules_per_nm²": 4.29, "area_per_molecule_Å²": 23.3, "molecules_in_the_cell": 2, "k_points": "4×10", "energy_of_the_equation_per_molecule_eV": {"rev-vdW-DF2": -2.17, "r²SCAN+rVV10": -2.2, "optB88-vdW": -2.75, "BEEF-vdW": -1.28}, "energy_per_area_in_rev-vdW-DF2_eV_per_nm²": -9.3, "change_of_work_function_eV": {"rev-vdW-DF2": -1.88, "r²SCAN+rVV10": -1.97, "optB88-vdW": -1.85, "BEEF-vdW": -1.78}, "work_function_of_the_clean_slab_eV": {"rev-vdW-DF2": 4.73, "r²SCAN+rVV10": 4.55, "optB88-vdW": 4.69, "BEEF-vdW": 4.64}, "tilt_of_each_tail_degrees": [45, 45], "thickness_Å": 18.3, "gauche_bonds_within_the_cell's_tails": 0, "each_molecule's_bonds_to_the_face_Å": ["S–C 1.83, S–Ti 2.54, S–Ti 2.58", "S–C 1.81, S–Ti 2.56, S–Ti 2.57"], "packings_relaxed_with_the_potential": 80, "DFT's_other_packings_above_it_eV_per_molecule": [0.02, 0.03]}, {"molecules_per_nm²": 3.57, "area_per_molecule_Å²": 28.0, "molecules_in_the_cell": 1, "k_points": "6×10", "energy_of_the_equation_per_molecule_eV": {"rev-vdW-DF2": -2.41, "r²SCAN+rVV10": -2.44, "optB88-vdW": -2.96, "BEEF-vdW": -1.67}, "energy_per_area_in_rev-vdW-DF2_eV_per_nm²": -8.6, "change_of_work_function_eV": {"rev-vdW-DF2": -1.79, "r²SCAN+rVV10": -1.88, "optB88-vdW": -1.78, "BEEF-vdW": -1.69}, "work_function_of_the_clean_slab_eV": {"rev-vdW-DF2": 4.75, "r²SCAN+rVV10": 4.56, "optB88-vdW": 4.7, "BEEF-vdW": 4.65}, "tilt_of_each_tail_degrees": [52], "thickness_Å": 15.8, "gauche_bonds_within_the_cell's_tails": 0, "each_molecule's_bonds_to_the_face_Å": ["S–C 1.81, S–Ti 2.51, S–Ti 2.55"], "packings_relaxed_with_the_potential": 61, "DFT's_other_packings_above_it_eV_per_molecule": [0.1, 0.16]}], "between_the_densities": {"molecules_per_nm²_with_the_lowest_energy_per_molecule": {"rev-vdW-DF2": 3.57, "r²SCAN+rVV10": 3.57, "optB88-vdW": 3.57, "BEEF-vdW": 3.57}, "one_density_is_within_0.05_eV_of_the_lowest_in_every_method": true, "energy_of_each_added_molecule_eV": {"from 3.57 to 4.29 per nm²": {"rev-vdW-DF2": -0.9, "r²SCAN+rVV10": -1.0, "optB88-vdW": -1.7, "BEEF-vdW": 0.7}, "from 4.29 to 5.36 per nm²": {"rev-vdW-DF2": -1.8, "r²SCAN+rVV10": -1.6, "optB88-vdW": -2.4, "BEEF-vdW": -1.4}}, "note": "An added molecule's energy is a small difference between two layers, which magnifies their errors several times."}, "structure_of_one_layer": {"molecules_per_nm²": 4.29, "cell_Å": [[-0.0, 11.016, 0.0], [-4.237, -0.847, 0.0], [0.0, 0.0, 48.0]], "atoms_Å": ["Ti -0.42 2.12 1.00 held", "C -2.54 1.69 1.00 held", "Ti -2.54 1.69 3.16 held", "C -0.42 2.12 3.16 held", "Ti -0.41 2.12 5.28", "C -2.54 1.69 5.33", "Ti -2.54 1.66 7.37", "C -2.98 3.80 7.48", "Ti -2.97 3.81 1.00 held", "C -0.85 4.24 1.00 held", "Ti -0.85 4.24 3.16 held", "C -2.97 3.81 3.16 held", "Ti -2.98 3.81 5.29", "C -0.86 4.23 5.33", "Ti -0.88 4.21 7.38", "C -1.27 6.34 7.61", "Ti -3.81 8.05 1.00 held", "C -1.69 8.47 1.00 held", "Ti -1.69 8.47 3.16 held", "C -3.81 8.05 3.16 held", "Ti -3.81 8.04 5.28", "C -1.69 8.47 5.32", "Ti -1.67 8.52 7.40", "C -2.10 -0.45 7.50", "Ti -2.12 -0.42 1.00 held", "C 0.00 0.00 1.00 held", "Ti 0.00 0.00 3.16 held", "C -2.12 -0.42 3.16 held", "Ti -2.11 -0.43 5.28", "C 0.01 -0.00 5.32", "Ti 0.03 -0.06 7.36", "C -0.43 2.08 7.55", "Ti -1.27 6.36 1.00 held", "C -3.39 5.93 1.00 held", "Ti -3.39 5.93 3.16 held", "C -1.27 6.36 3.16 held", "Ti -1.29 6.37 5.29", "C -3.39 5.93 5.33", "Ti -3.39 5.91 7.39", "C -3.81 8.06 7.49", "S -1.87 6.81 9.26", "C -0.65 6.09 10.48", "C -1.32 5.15 11.47", "C -0.29 4.48 12.39", "C -0.90 3.53 13.42", "C 0.14 2.74 14.22", "C -0.48 1.72 15.17", "C 0.55 0.94 16.00", "C -0.08 -0.08 16.94", "C 0.93 -0.82 17.82", "C 0.29 -1.85 18.75", "C 1.29 -2.58 19.65", "C 0.64 -3.62 20.56", "C 1.63 -4.35 21.47", "C 0.97 -5.39 22.38", "C 1.97 -6.12 23.28", "C 1.32 -7.15 24.21", "C 2.33 -7.89 25.09", "C 1.70 -8.93 26.01", "H 0.12 5.56 9.89", "H -0.17 6.96 10.97", "H -1.88 4.38 10.92", "H -2.06 5.71 12.08", "H 0.31 5.26 12.91", "H 0.43 3.92 11.76", "H -1.58 2.83 12.91", "H -1.54 4.11 14.12", "H 0.82 2.22 13.52", "H 0.78 3.44 14.79", "H -1.18 2.23 15.86", "H -1.09 1.01 14.59", "H 1.16 1.66 16.59", "H 1.26 0.43 15.32", "H -0.82 0.42 17.59", "H -0.65 -0.82 16.35", "H 1.50 -0.08 18.43", "H 1.68 -1.32 17.18", "H -0.47 -1.35 19.38", "H -0.27 -2.59 18.15", "H 2.06 -3.07 19.02", "H 1.83 -1.84 20.27", "H -0.13 -3.12 21.19", "H 0.09 -4.36 19.95", "H 2.18 -3.61 22.08", "H 2.40 -4.85 20.84", "H 0.43 -6.13 21.76", "H 0.20 -4.89 23.00", "H 2.73 -6.62 22.66", "H 2.51 -5.38 23.90", "H 0.56 -6.65 24.84", "H 0.76 -7.89 23.60", "H 2.88 -7.15 25.70", "H 3.08 -8.37 24.45", "H 2.46 -9.45 26.61", "H 1.15 -9.69 25.43", "H 0.98 -8.47 26.71", "S -0.05 2.64 9.24", "C -0.83 1.36 10.35", "C 0.17 0.39 10.97", "C -0.54 -0.63 11.86", "C 0.41 -1.48 12.69", "C -0.31 -2.43 13.65", "C 0.62 -3.18 14.60", "C -0.10 -4.15 15.53", "C 0.85 -4.90 16.47", "C 0.16 -5.93 17.36", "C 1.13 -6.68 18.27", "C 0.47 -7.73 19.16", "C 1.45 -8.47 20.06", "C 0.79 -9.52 20.96", "C 1.79 -10.25 21.86", "C 1.13 -11.28 22.78", "C 2.12 -12.02 23.69", "C 1.45 -13.04 24.60", "C 2.42 -13.79 25.51", "H -1.36 1.94 11.12", "H -1.58 0.82 9.75", "H 0.91 0.96 11.56", "H 0.74 -0.13 10.17", "H -1.18 -1.28 11.22", "H -1.23 -0.09 12.54", "H 1.07 -0.81 13.28", "H 1.08 -2.06 12.02", "H -1.04 -1.85 14.25", "H -0.91 -3.16 13.07", "H 1.38 -3.73 14.01", "H 1.19 -2.44 15.20", "H -0.66 -4.89 14.92", "H -0.86 -3.61 16.12", "H 1.63 -5.40 15.87", "H 1.39 -4.16 17.10", "H -0.38 -6.66 16.73", "H -0.61 -5.43 17.98", "H 1.91 -7.17 17.65", "H 1.67 -5.95 18.91", "H -0.31 -7.24 19.78", "H -0.08 -8.46 18.53", "H 2.22 -8.96 19.43", "H 2.00 -7.74 20.69", "H 0.25 -10.25 20.34", "H 0.02 -9.03 21.59", "H 2.34 -9.51 22.48", "H 2.55 -10.75 21.24", "H 0.37 -10.78 23.40", "H 0.58 -12.02 22.17", "H 2.88 -12.53 23.06", "H 2.67 -11.29 24.30", "H 0.89 -13.77 23.98", "H 0.69 -12.53 25.22", "H 1.90 -14.54 26.13", "H 2.94 -13.10 26.20", "H 3.20 -14.31 24.93"]}, "run_times": ["rev-vdW-DF2 relaxation of a molecule in VASP, with the learned potential PET-MAD-S choosing the steps, 2 runs (57 atoms): 484 to 577 s each on 32 vCPUs (AMD EPYC).", "single points of a molecule in VASP, in rev-vdW-DF2, optB88-vdW, BEEF-vdW (57 atoms): 556 s on 32 vCPUs (AMD EPYC).", "single points of a molecule in VASP, in r²SCAN+rVV10 (57 atoms): 564 s on 32 vCPUs (AMD EPYC).", "rev-vdW-DF2 relaxation of a molecule in VASP, with the learned potential PET-MAD-S choosing the steps (2 atoms): 160 s on 8 vCPUs (AMD EPYC).", "single points of a molecule in VASP, in rev-vdW-DF2, optB88-vdW, BEEF-vdW (2 atoms): 206 s on 8 vCPUs (AMD EPYC).", "single points of a molecule in VASP, in r²SCAN+rVV10 (2 atoms): 183 s on 8 vCPUs (AMD EPYC).", "search over packings with the learned potential PET-MAD-S and D3, 2 runs (72 to 80 atoms): 261 to 283 s each on 16 vCPUs (Intel Xeon).", "rev-vdW-DF2 relaxation in VASP, with the learned potential PET-MAD-S choosing the steps, 9 runs (72 to 152 atoms): 1,345 to 5,551 s each on 32 vCPUs (AMD EPYC).", "rev-vdW-DF2 relaxation in VASP, with the learned potential PET-MAD-S choosing the steps, 7 runs (16 to 40 atoms): 674 to 1,966 s each on 16 vCPUs (AMD EPYC, Intel Xeon).", "single points in VASP, in rev-vdW-DF2, optB88-vdW, BEEF-vdW, 4 runs (72 to 152 atoms): 1,413 to 3,951 s each on 32 vCPUs (AMD EPYC, Intel Xeon).", "single points in VASP, in r²SCAN+rVV10, 6 runs (16 to 152 atoms): 1,705 to 8,974 s each on 32 vCPUs (AMD EPYC, Intel Xeon).", "single points in VASP, in rev-vdW-DF2, with spin, 3 runs (72 to 152 atoms): 450 to 1,158 s each on 32 vCPUs (AMD EPYC).", "single points in VASP, in rev-vdW-DF2, optB88-vdW, BEEF-vdW, 4 runs (16 to 40 atoms): 975 to 5,844 s each on 16 vCPUs (AMD EPYC).", "search over packings with the learned potential PET-MAD-S and D3 (152 atoms): 515 s on 32 vCPUs (Intel Xeon)."]}